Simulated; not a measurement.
{"formula": "Fr2EuCl4", "space_group": "I4/mmm", "property": "relaxed structure and formation energy", "method": {"name": "r²SCAN+rVV10", "program": "dft", "known_error": "On compounds with a large volume per atom in our tests, it missed measured formation enthalpies by 0.06 eV per atom and volumes by 1.7% on average."}, "notes": ["DFT took every step of the relaxation. No distortion of lower symmetry was looked for, except any that an order of spins or orbitals brings, so the crystal may be unstable against one.", "The values with spin–orbit coupling rest on a further run, with no atom moved and the spins started along c. All the others leave it out.", "The hull is built from a list of measured and predicted phases of these elements, in the same method. Most of those were relaxed by a learned potential and then loosely by DFT, which in a few left the potential's cell as it was.", "A label such as Cl1 counts that element's sites, in the structure's order.", "Our list of phases has no other structure of this formula, so none was compared.", "Nearly all the compounds of Fr from which the hull is built are copies of like elements' compounds, so a missing competing phase is likelier than usual.", "r²SCAN can make the volume of a compound of divalent Eu 5% too small.", "Francium has no stable isotope, so this crystal is radioactive.", "With spin–orbit coupling a gap in r²SCAN+rVV10 is usually too narrow, so it needn't be nearer the real one than the gap without.", "r²SCAN+rVV10 can choose the wrong magnetic order, or give one to a crystal that really has none."], "caution": "Some of these results are doubtful; see the notes after them.", "values": {"formation_energy_eV_per_atom": -2.498, "energy_above_hull_meV_per_atom": 17, "band_gap_eV": 0.66, "gap_is_direct": true, "least_direct_gap_eV": 0.66, "density_g_per_cm3": 4.54, "volume_Å3_per_atom": 38.68, "magnetic_order": "ferromagnetic", "kind_of_order_is_decided_in_this_method": false, "net_moment_μB_per_formula_unit": 7.0, "formation_energy_with_spin_orbit_eV_per_atom": -2.495, "band_gap_with_spin_orbit_eV": 0.37, "dimensions_of_bonding": 3, "is_polar": false, "nearest_neighbours_Å": {"Eu–Cl": 2.78, "Fr–Cl": 3.46}, "neighbours": {"Fr": "9 Cl (1 at 3.46, 4 at 3.73 and 4 at 3.94 Å)", "Eu": "6 Cl (4 at 2.78 and 2 at 2.83 Å) [EuCl₆ octahedron]", "Cl1": "2 Eu at 2.78 Å (180° apart) and 4 Fr at 3.73 Å", "Cl2": "1 Eu at 2.83 Å and 5 Fr (1 at 3.46 and 4 at 3.94 Å)"}, "lowest_mixture_of_other_formulas": [{"formula": "FrEuCl3", "space_group": "I4/mcm", "share_of_atoms": 0.714, "formation_energy_eV_per_atom": -2.614, "structure_is_by_analogy": true}, {"formula": "FrCl", "space_group": "Pm-3m", "share_of_atoms": 0.286, "formation_energy_eV_per_atom": -2.266, "structure_is_by_analogy": true}], "energy_above_that_mixture_meV_per_atom": 17}, "structure": {"cell": {"a": 5.551, "c": 17.573}, "sites": [["Fr", "4e", 0, 0, 0.3578], ["Eu", "2a", 0, 0, 0], ["Cl", "4c", 0, 0.5, 0], ["Cl", "4e", 0, 0, 0.1612]], "relaxed_in": "r²SCAN+rVV10", "before_relaxation": {"source": "a guess, made by putting other elements into another crystal's structure, with its cell estimated from like compounds, by learned potentials and a fit to DFT's volumes", "space_group": "I4/mmm", "cell": {"a": 5.656, "c": 17.761}, "sites": [["Fr", "4e", 0, 0, 0.3579], ["Eu", "2a", 0, 0, 0], ["Cl", "4c", 0, 0.5, 0], ["Cl", "4e", 0, 0, 0.1629]]}}, "notes_on_the_results": {"notes": ["Through its 6 Cl, Eu shares corners with 4 Eu (Eu–Cl–Eu 180°). That count leaves out Fr.", "The formation energy is relative to bcc Fr (a calculated form, as the solid has never been made), distorted bcc Eu (antiferromagnetic in r²SCAN+rVV10) and Cl₂ molecules.", "The relaxed crystal is itself among the listed phases, one built by analogy with a form of Cs₂CaCl₄.", "The magnetic order is undecided, since the lowest states are too close to rank with confidence.", "The band gap is direct, at Γ. Both edges of the gap belong to the majority spin. r²SCAN puts europium's filled 4f states too high, so the real gap may be much wider than r²SCAN's."]}, "run_times": {"relaxation_and_ground_state": ["r²SCAN+rVV10 single point, 7 runs (spin-polarised): from 31 s (7 atoms, 64 k-points, light settings) to 1.7 min (7 atoms, 256 k-points) on 4 vCPUs (Intel Xeon), summing to 6.7 min.", "r²SCAN+rVV10 single point (14 atoms, 36 k-points, spin-polarised, light settings): 22 s on 16 vCPUs (Intel Xeon).", "r²SCAN+rVV10 relaxation, 4 runs (spin-polarised): from 38 s (7 atoms, 147 k-points, 3 steps) to 61 s (14 atoms, 100 k-points, 2 steps) on 16 vCPUs (Intel Xeon), summing to 3.3 min.", "r²SCAN+rVV10 single point with band energies (7 atoms, 200 k-points, bands at 59 k-points, spin-polarised): 30 s on 16 vCPUs (Intel Xeon).", "r²SCAN+rVV10 single point with band energies, 2 runs (7 atoms, spin-polarised): 63 s (75 k-points, bands at 12 k-points) and 78 s (200 k-points, bands at 3 k-points) on 4 vCPUs (Intel Xeon).", "r²SCAN+rVV10+SOC single point with band energies, 2 runs (7 atoms, 75 k-points): 41 s (bands at 12 k-points) and 1.8 min (with a search for the band edges over many further k-points) on 16 vCPUs.", "Together these used 2.4 vCPU-hours."]}}